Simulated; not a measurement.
{"material": "Fm-3m ThGe(100) on I-42d AgInSe₂(110)", "family": "metals on semiconductors and insulators", "design": {"substrate": "AgInSe2", "film": "ThGe", "fit": 1}, "method": "One abrupt interface between two stoichiometric slabs in vacuum, at 0 K, with the film strained to the substrate. Indices are on the axes of each space group's standard setting. Each crystal was relaxed beforehand in r²SCAN+rVV10 in VASP. The learned potential PET-MAD ranked its faces and endings, and with D3 chose the arrangement, and but for magnetic metals and some other magnets set the film's thinning and inner displacements and each slab's far face, which DFT holds as they are. r²SCAN+rVV10 in our DFT code (PAW, 480 eV, dipole correction) relaxed up to 6 Å on each side of the interface, and the same atoms of each slab alone, for up to three pairs of endings. The values are those of the pair with the highest work of separation less the cost of its two cuts, which is the potential's less what the bare slabs gain in DFT. Band edges are those of the unstrained bulk crystals in HSE06, plus any spin–orbit shift from r²SCAN in VASP, lined up by the atoms' potentials in each slab's middle, and followed to the interface along any field there.", "check_against_measurements": {"summary": "The barriers were compared with published measurements on 249 pairs, whatever face was measured and with a pair's two barriers related by its measured gap, and were 0.45 eV off for electrons and 0.53 for holes (root mean square), with the largest misses on wide gaps. Their differences between two substrates under one metal beat predicting none, though for electrons only narrowly without the gaps of over 5 eV, but those between two metals on one substrate didn't: they were 0.44 eV off against 0.38, though 70% of those measured at 0.2 eV or more had the right sign. The works were compared with those of 62 pairs, mostly from liquid drops on ceramics or glass and then raised by 28% (the median by which the solid metals' calculated surface energies exceed their liquids' measured surface tensions), and were 0.76 J/m² too high on average, most of all on nitrides, SiC and diamond, and their differences were worse than predicting none (1.04 against 0.54 J/m²). The dipole is unchecked. Where two metals' barriers were calculated to differ by 0.65 eV or more, the measured difference was typically a third of that, so a ranking of metals is the calculation's, and may not hold in real contacts. The 25 electron barriers that were calculated at 0.6 eV or less, with 1.5 eV or more for holes, were 0.5 eV too low on average. About a fifth of the library was added after this comparison: most of its magnets, ordered alloys and semimetals, every crystal of over 24 atoms, and those with Pr, Nd or a noble gas. Eleven electron barriers with those metals, seven of them Cr's, were then 0.77 eV off, or 0.43 without Cr on BN, which was 2.2 eV too low. Three more were stopped unfinished.", "properties": {"electron barrier": {"bar": "missed, with an error in a change of substrate of 0.63 eV, against a bar of 0.40 and 1.31 for predicting no change", "least_change_taken_as_resolved": "0.65 eV"}, "hole barrier": {"bar": "missed, with an error in a change of substrate of 0.80 eV, against a bar of 0.40 and 1.71 for predicting no change", "least_change_taken_as_resolved": "0.8 eV"}}, "failed": {"a barrier's change between two metals on one substrate": "an error of 0.44 eV, against a bar of 0.40 and 0.38 for predicting no change", "work of separation": "an error in a change of 1.04 J/m², against a bar of 0.45 and 0.54 for predicting no change"}}, "known_limit": "Against measurements of liquid metals on crystals with a gap, this method's works of separation did worse than predicting no change. They are those of ideal, clean faces, and can be many times the measured ones, above all on diamond, SiC and nitrides. Our DFT code often warns that a k-mesh, which is shifted off Γ, lacks the crystal's symmetry. For 107 bulk crystals with that warning, the HSE06 gaps were within 0.1 eV of VASP's. Its effect on the slabs is untested.", "warnings": ["Nothing tests how far the two crystals would react in time, or whether this interface could be grown. Other faces, endings or oxygen contents can give very different values."], "caution": "Some of these results are doubtful; see the notes after them.", "substrate": {"formula": "AgInSe2", "space_group": "I-42d", "lattice_lengths_A": [6.128, 6.128, 11.779], "face": "(110)", "cells_in_the_ending": 1, "outer_planes_before_relaxing": "AgInSe₂, AgInSe₂ at 2.2 Å", "on_the_relaxed_bare_face": "each element's outermost atom lies at a depth of 0.0 Å for Se, 1.1 Å for In and 1.2 Å for Ag", "hse06_gap_eV": 0.88, "r2scan_rvv10_gap_without_spin_orbit_coupling_eV": 0.36, "spin_orbit_coupling_included": true, "bare_ionisation_energy_eV": 5.91, "bare_electron_affinity_eV": 5.03}, "film": {"formula": "ThGe", "space_group": "Fm-3m", "lattice_lengths_A": [6.074, 6.074, 6.074], "face": "(100)", "cells_in_the_ending": 1, "outer_planes_before_relaxing": "ThGe, ThGe at 3.0 Å", "on_the_relaxed_bare_face": "each element's outermost atom lies at a depth of 0.0 Å for Ge and 0.1 Å for Th", "note": "The lattice lengths are the unstrained crystal's, and the bare levels the strained film's.", "bare_work_function_eV": 3.94}, "fit": "8 cells of ThGe(100) on 3 of AgInSe₂(110), with [01-1] along [1-10], in 153.1 Å² and 196 atoms; the film is strained by +2.8% and +0.9% in the plane and −0.2% along its normal", "values": {"electron_barrier_eV": -0.14, "hole_barrier_eV": 1.03, "work_of_separation_J_per_m2": 1.23, "shortest_distance_across_A": 2.51, "interface_dipole_eV": -0.94}, "standard_errors": {"electron_barrier_eV": 0.2, "hole_barrier_eV": 0.2, "interface_dipole_eV": 0.2}, "definitions": {"electron_barrier_eV": "The substrate's conduction edge less the Fermi level.", "hole_barrier_eV": "The Fermi level less the substrate's valence edge.", "work_of_separation_J_per_m2": "The energy to part the interface into two relaxed slabs, with the film still strained.", "shortest_distance_across_A": "The shortest distance between an atom of the substrate and one of the film.", "interface_dipole_eV": "How far joining raises the film's levels against the substrate's, from where a common vacuum level puts them.", "standard_errors": "Rough allowances for tied endings, a field in a slab, charge in r²SCAN's bands or a semimetal's gap on the k-mesh. They aren't statistical, and leave out the method's own error."}, "search": ["the learned potential PET-MAD, with D3's dispersion, relaxed 32 placings, and has a work of separation of 1.22 J/m² for this one", "AgInSe₂ ends, before relaxing and in one cell of its face, in AgInSe₂, AgInSe₂ at 2.2 Å", "ThGe ends, before relaxing and in one cell of its face, in ThGe, ThGe at 3.0 Å"], "other_endings": [], "bonding": "shortest distance across 2.51 Å (Ge–Ag, the film's atom first); contacts within 1.17 times their covalent radii and 0.7 Å of both atoms' shortest: Ge–Ag 2.0 per nm² at 2.51–2.59 Å, Ge–In 2.0 per nm² at 2.65–2.77 Å, Th–Se 3.9 per nm² at 2.85–3.09 Å, Th–Ag 0.7 per nm² at 3.27 Å", "structure": {"cell_A": [[5.136, 6.981, 0.0], [-16.8, 6.981, 0.0], [0.0, 0.0, 48.0]], "symbols": "Se Ag In Se Se Ag In Se Se Ag In Se Se Ag In Se Se Ag In Se Se Ag In Se Se Ag In Se Se Ag In Se Se Ag In Se Se Ag In Se Se Ag In Se Se Ag In Se Se Ag In Se Se Ag In Se Se Ag In Se Se Ag In Se Se Ag In Se Se Ag In Se Se Ag In Se Se Ag In Se Se Ag In Se Se Ag In Se Se Ag In Se Se Ag In Se Se Ag In Se Se Ag In Se Se Ag In Se Se Ag In Se Se Ag In Se Se Ag In Se Se Ag In Se Se Ag In Se Se Ag In Se Th Ge Th Ge Th Ge Th Ge Th Ge Th Ge Th Ge Th Ge Th Ge Th Ge Th Ge Th Ge Th Ge Th Ge Th Ge Th Ge Th Ge Th Ge Th Ge Th Ge Th Ge Th Ge Th Ge Th Ge Th Ge Th Ge Th Ge Th Ge Th Ge Th Ge Th Ge Th Ge", "substrate_atoms": 132, "positions_from_the_learned_potential_A": [[-11.93, 6.18, 7.06], [-7.16, 10.92, 8.23], [-2.65, 7.22, 8.19], [-9.47, 9.67, 7.61], [-10.34, 13.17, 9.73], [-5.49, 6.79, 9.44], [-8.42, 3.61, 9.74], [-5.66, 9.51, 9.81], [-9.39, 9.63, 11.86], [-2.19, 6.99, 11.89], [-6.93, 10.44, 11.88], [-11.98, 6.07, 11.88], [-5.75, 9.58, 14.02], [-8.4, 3.49, 14.05], [-5.83, 6.98, 14.05], [-10.46, 13.11, 14.07], [-11.94, 6.13, 16.19], [-6.92, 10.47, 16.21], [-2.18, 6.98, 16.21], [-9.4, 9.58, 16.24], [-10.49, 13.07, 18.36], [-5.83, 6.98, 18.38], [-8.4, 3.49, 18.38], [-5.72, 9.62, 18.4], [-9.38, 9.62, 20.52], [-2.18, 6.98, 20.55], [-6.92, 10.47, 20.55], [-11.97, 6.09, 20.57], [-5.75, 9.58, 22.69], [-8.4, 3.49, 22.71], [-5.83, 6.98, 22.71], [-10.46, 13.11, 22.74], [-11.84, 5.97, 24.75], [-6.72, 10.27, 25.08], [-2.21, 7.03, 24.85], [-9.29, 9.54, 24.86], [-10.56, 13.1, 27.01], [-5.87, 6.9, 27.23], [-3.25, 10.45, 27.19], [-5.72, 9.57, 27.4], [-9.54, 9.77, 29.06], [-9.61, 6.99, 29.53], [-7.08, 10.78, 29.33], [-12.26, 6.38, 29.04], [2.7, 6.18, 7.06], [2.33, 3.94, 8.23], [-9.96, 7.22, 8.19], [0.02, 2.69, 7.61], [-0.86, 6.19, 9.73], [-12.8, 6.79, 9.44], [-10.59, 10.59, 9.74], [-12.97, 9.51, 9.81], [0.09, 2.65, 11.86], [-9.51, 6.99, 11.89], [-14.24, 10.44, 11.88], [2.64, 6.07, 11.88], [-13.06, 9.58, 14.02], [-10.58, 10.47, 14.05], [-13.14, 6.98, 14.05], [-0.98, 6.13, 14.07], [2.68, 6.13, 16.19], [2.57, 3.49, 16.21], [-9.49, 6.98, 16.21], [0.08, 2.6, 16.24], [-1.0, 6.09, 18.36], [-13.14, 6.98, 18.38], [-10.58, 10.47, 18.38], [-13.03, 9.62, 18.4], [0.11, 2.64, 20.52], [-9.49, 6.98, 20.55], [2.57, 3.49, 20.55], [2.65, 6.09, 20.57], [-13.06, 9.58, 22.69], [-10.58, 10.47, 22.71], [-13.14, 6.98, 22.71], [-0.98, 6.13, 22.74], [2.76, 6.01, 24.72], [-14.14, 10.38, 24.93], [-9.43, 6.94, 24.94], [0.18, 2.59, 24.78], [-0.97, 6.08, 26.95], [-13.25, 6.96, 26.64], [-10.64, 10.52, 26.82], [-13.02, 9.56, 27.1], [0.24, 2.54, 28.86], [-11.54, 13.74, 29.41], [-14.14, 10.59, 29.2], [2.63, 6.19, 28.91], [-4.61, 6.18, 7.06], [-4.99, 3.94, 8.23], [-0.47, 0.23, 8.19], [-2.16, 9.67, 7.61], [-8.17, 6.19, 9.73], [1.83, 6.79, 9.44], [-1.11, 3.61, 9.74], [-3.48, 2.53, 9.81], [-2.08, 9.63, 11.86], [5.12, 6.99, 11.89], [-4.75, 3.46, 11.88], [-4.67, 6.07, 11.88], [-3.57, 2.6, 14.02], [-1.09, 3.49, 14.05], [1.48, 6.98, 14.05], [-8.29, 6.13, 14.07], [-4.63, 6.13, 16.19], [-4.74, 3.49, 16.21], [-0.0, 0.0, 16.21], [-2.09, 9.58, 16.24], [-8.32, 6.09, 18.36], [1.48, 6.98, 18.38], [-1.09, 3.49, 18.38], [-3.54, 2.64, 18.4], [-2.06, 9.62, 20.52], [-0.0, 0.0, 20.55], [-4.74, 3.49, 20.55], [-4.66, 6.09, 20.57], [-3.57, 2.6, 22.69], [-1.09, 3.49, 22.71], [1.48, 6.98, 22.71], [-8.29, 6.13, 22.74], [-4.69, 6.22, 24.93], [-4.82, 3.59, 24.8], [-0.01, 0.03, 24.84], [-2.15, 9.64, 24.97], [-8.4, 6.11, 27.28], [1.44, 6.99, 26.7], [-1.08, 3.51, 26.81], [-3.47, 2.59, 26.89], [-1.67, 9.31, 29.01], [-1.63, 6.51, 29.5], [-4.28, 3.25, 29.24], [-4.32, 5.89, 29.13], [-0.54, 5.8, 40.78], [-0.05, 2.75, 40.94], [-0.04, 2.75, 37.85], [-0.54, 5.8, 37.86], [-0.54, 5.8, 34.84], [-0.06, 2.75, 34.79], [-0.06, 2.74, 31.77], [-0.57, 5.83, 31.78], [-3.11, 2.31, 40.78], [2.52, 6.24, 40.94], [2.53, 6.24, 37.85], [-3.11, 2.31, 37.86], [-3.13, 2.33, 34.84], [2.52, 6.26, 34.79], [2.55, 6.23, 31.74], [-3.19, 2.37, 31.6], [-4.1, 8.42, 40.78], [-3.6, 5.37, 40.94], [-3.6, 5.37, 37.85], [-4.1, 8.42, 37.86], [-4.09, 8.41, 34.9], [-3.6, 5.37, 34.87], [-3.64, 5.44, 31.85], [-4.17, 8.49, 31.87], [-6.67, 4.93, 40.78], [-1.04, 8.86, 40.94], [-1.03, 8.86, 37.85], [-6.67, 4.93, 37.86], [-6.65, 4.92, 34.9], [-1.03, 8.86, 34.85], [-1.14, 8.87, 31.85], [-6.72, 4.94, 31.89], [-7.66, 11.03, 40.78], [-7.16, 7.98, 40.94], [-7.16, 7.98, 37.85], [-7.66, 11.04, 37.86], [-7.65, 11.03, 34.91], [-7.16, 7.98, 34.85], [-7.13, 7.91, 31.89], [-7.56, 10.93, 31.95], [-10.23, 7.54, 40.78], [-9.73, 4.49, 40.94], [-9.73, 4.49, 37.85], [-10.23, 7.55, 37.86], [-10.22, 7.55, 34.89], [-9.73, 4.49, 34.87], [-9.67, 4.48, 31.93], [-10.13, 7.51, 31.97], [-11.22, 13.65, 40.78], [-10.72, 10.6, 40.94], [-10.72, 10.6, 37.85], [-11.22, 13.66, 37.86], [-11.21, 13.66, 34.86], [-10.72, 10.6, 34.8], [-10.65, 10.57, 31.79], [-11.14, 13.62, 31.9], [-13.78, 10.16, 40.78], [-13.29, 7.11, 40.94], [-13.28, 7.11, 37.85], [-13.79, 10.17, 37.86], [-13.79, 10.17, 34.85], [-13.29, 7.12, 34.8], [-13.22, 7.03, 31.75], [-13.71, 10.1, 31.75]], "relaxed_positions_A": [[-11.93, 6.18, 7.06], [-7.16, 10.92, 8.23], [-2.65, 7.22, 8.19], [-9.47, 9.67, 7.61], [-10.34, 13.17, 9.73], [-5.49, 6.79, 9.44], [-8.42, 3.61, 9.74], [-5.66, 9.51, 9.81], [-9.39, 9.63, 11.86], [-2.19, 6.99, 11.89], [-6.93, 10.44, 11.88], [-11.98, 6.07, 11.88], [-5.75, 9.58, 14.02], [-8.4, 3.49, 14.05], [-5.83, 6.98, 14.05], [-10.46, 13.11, 14.07], [-11.94, 6.13, 16.19], [-6.92, 10.47, 16.21], [-2.18, 6.98, 16.21], [-9.4, 9.58, 16.24], [-10.49, 13.07, 18.36], [-5.83, 6.98, 18.38], [-8.4, 3.49, 18.38], [-5.72, 9.62, 18.4], [-9.38, 9.62, 20.52], [-2.18, 6.98, 20.55], [-6.92, 10.47, 20.55], [-11.97, 6.09, 20.57], [-5.75, 9.58, 22.69], [-8.4, 3.49, 22.71], [-5.83, 6.98, 22.71], [-10.46, 13.11, 22.74], [-11.83, 5.96, 24.73], [-6.72, 10.26, 25.14], [-2.21, 7.02, 24.87], [-9.29, 9.54, 24.85], [-10.57, 13.11, 27.03], [-5.86, 6.93, 27.28], [-3.21, 10.43, 27.24], [-5.69, 9.59, 27.47], [-9.52, 9.71, 29.02], [-9.6, 6.93, 29.55], [-7.14, 10.84, 29.36], [-12.26, 6.41, 29.0], [2.7, 6.18, 7.06], [2.33, 3.94, 8.23], [-9.96, 7.22, 8.19], [0.02, 2.69, 7.61], [-0.86, 6.19, 9.73], [-12.8, 6.79, 9.44], [-10.59, 10.59, 9.74], [-12.97, 9.51, 9.81], [0.09, 2.65, 11.86], [-9.51, 6.99, 11.89], [-14.24, 10.44, 11.88], [2.64, 6.07, 11.88], [-13.06, 9.58, 14.02], [-10.58, 10.47, 14.05], [-13.14, 6.98, 14.05], [-0.98, 6.13, 14.07], [2.68, 6.13, 16.19], [2.57, 3.49, 16.21], [-9.49, 6.98, 16.21], [0.08, 2.6, 16.24], [-1.0, 6.09, 18.36], [-13.14, 6.98, 18.38], [-10.58, 10.47, 18.38], [-13.03, 9.62, 18.4], [0.11, 2.64, 20.52], [-9.49, 6.98, 20.55], [2.57, 3.49, 20.55], [2.65, 6.09, 20.57], [-13.06, 9.58, 22.69], [-10.58, 10.47, 22.71], [-13.14, 6.98, 22.71], [-0.98, 6.13, 22.74], [2.76, 6.02, 24.71], [-14.15, 10.4, 24.93], [-9.42, 6.93, 24.97], [0.19, 2.59, 24.76], [-0.96, 6.07, 26.95], [-13.26, 6.95, 26.61], [-10.64, 10.53, 26.83], [-13.02, 9.56, 27.07], [0.24, 2.52, 28.84], [-11.6, 13.74, 29.43], [-14.11, 10.55, 29.22], [2.62, 6.16, 28.89], [-4.61, 6.18, 7.06], [-4.99, 3.94, 8.23], [-0.47, 0.23, 8.19], [-2.16, 9.67, 7.61], [-8.17, 6.19, 9.73], [1.83, 6.79, 9.44], [-1.11, 3.61, 9.74], [-3.48, 2.53, 9.81], [-2.08, 9.63, 11.86], [5.12, 6.99, 11.89], [-4.75, 3.46, 11.88], [-4.67, 6.07, 11.88], [-3.57, 2.6, 14.02], [-1.09, 3.49, 14.05], [1.48, 6.98, 14.05], [-8.29, 6.13, 14.07], [-4.63, 6.13, 16.19], [-4.74, 3.49, 16.21], [0.0, 0.0, 16.21], [-2.09, 9.58, 16.24], [-8.32, 6.09, 18.36], [1.48, 6.98, 18.38], [-1.09, 3.49, 18.38], [-3.54, 2.64, 18.4], [-2.06, 9.62, 20.52], [0.0, 0.0, 20.55], [-4.74, 3.49, 20.55], [-4.66, 6.09, 20.57], [-3.57, 2.6, 22.69], [-1.09, 3.49, 22.71], [1.48, 6.98, 22.71], [-8.29, 6.13, 22.74], [-4.7, 6.23, 24.93], [-4.85, 3.6, 24.8], [0.0, 0.03, 24.86], [-2.17, 9.63, 24.97], [-8.37, 6.09, 27.29], [1.44, 7.0, 26.7], [-1.07, 3.51, 26.8], [-3.46, 2.59, 26.85], [-1.58, 9.24, 28.95], [-1.61, 6.48, 29.53], [-4.2, 3.21, 29.25], [-4.25, 5.85, 29.08], [-0.54, 5.8, 40.78], [-0.05, 2.75, 40.94], [-0.04, 2.74, 37.86], [-0.54, 5.8, 37.87], [-0.54, 5.8, 34.81], [-0.06, 2.75, 34.79], [-0.06, 2.74, 31.75], [-0.57, 5.82, 31.8], [-3.11, 2.3, 40.78], [2.52, 6.24, 40.94], [2.53, 6.24, 37.86], [-3.11, 2.31, 37.87], [-3.13, 2.32, 34.82], [2.52, 6.25, 34.81], [2.55, 6.24, 31.74], [-3.19, 2.36, 31.69], [-4.1, 8.41, 40.78], [-3.6, 5.36, 40.94], [-3.6, 5.36, 37.86], [-4.1, 8.42, 37.87], [-4.09, 8.41, 34.88], [-3.6, 5.36, 34.88], [-3.67, 5.46, 31.86], [-4.17, 8.49, 31.92], [-6.67, 4.92, 40.78], [-1.03, 8.85, 40.94], [-1.03, 8.85, 37.86], [-6.67, 4.93, 37.87], [-6.65, 4.92, 34.88], [-1.02, 8.85, 34.87], [-1.17, 8.88, 31.84], [-6.72, 4.93, 31.92], [-7.66, 11.03, 40.78], [-7.16, 7.98, 40.94], [-7.16, 7.98, 37.86], [-7.66, 11.04, 37.87], [-7.65, 11.03, 34.9], [-7.16, 7.98, 34.86], [-7.12, 7.89, 31.89], [-7.55, 10.93, 31.99], [-10.22, 7.54, 40.78], [-9.73, 4.49, 40.94], [-9.72, 4.49, 37.86], [-10.23, 7.55, 37.87], [-10.23, 7.55, 34.88], [-9.73, 4.5, 34.89], [-9.66, 4.49, 31.94], [-10.13, 7.51, 31.97], [-11.21, 13.65, 40.78], [-10.72, 10.6, 40.94], [-10.71, 10.6, 37.86], [-11.22, 13.65, 37.87], [-11.21, 13.66, 34.83], [-10.72, 10.6, 34.8], [-10.64, 10.58, 31.77], [-11.13, 13.61, 31.9], [-13.78, 10.16, 40.78], [-13.29, 7.11, 40.94], [-13.28, 7.11, 37.86], [-13.78, 10.16, 37.87], [-13.79, 10.17, 34.83], [-13.28, 7.11, 34.81], [-13.21, 7.03, 31.73], [-13.71, 10.1, 31.8]], "largest_force_eV_per_A": 0.024}, "notes_on_the_results": {"warnings": ["The Fermi level has reached r²SCAN's own conduction band, whose carriers hold it back, so the barriers are less sure. The edges are read just behind the relaxed atoms.", "A negative barrier's size isn't reliable, since the edges were corrected after the charge had settled, and the k-mesh misses the band's extremum. It means that there is little or no barrier, and that the other is about the gap."]}, "run_times": ["structure search with the learned potential PET-MAD and D3 (196 atoms): 226 s on 16 vCPUs (Intel Xeon).", "r²SCAN+rVV10 potentials and edges of a bulk crystal in our DFT code (8 atoms): 7 s on 16 vCPUs (AMD EPYC).", "HSE06 band edges of a bulk crystal in our DFT code (8 atoms): 14 s on 16 vCPUs (AMD EPYC).", "r²SCAN+rVV10 relaxation of a slab in our DFT code, 3 runs (64 to 196 atoms): 69 to 1,535 s each on 16 vCPUs (AMD EPYC, Intel Xeon).", "r²SCAN+rVV10 single point of a slab in our DFT code (196 atoms): 329 s on 60 vCPUs (Intel Xeon).", "r²SCAN+rVV10 single point of a slab in our DFT code, 2 runs (64 to 132 atoms): 30 to 251 s each on 16 vCPUs (AMD EPYC, Intel Xeon)."]}